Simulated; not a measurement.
{"series": "Core-level shifts of the host's atoms around a guest on a site of Al next to La on a site of Al in α-Al₂O₃", "what_changes": "the guest and the charge, and with them at times the shape or the kind of site", "about": "These values are gathered from the members' own records, and the series may have further members that aren't given here. A pair of members is compared in the methods that have both. The methods disagree on it if two put it in opposite orders, each by more than any stated margin, and it's otherwise too close to tell if one is within that margin. Signs are counted likewise. A percentage is null where the mean size is within the margin. Agreement between methods doesn't show that they're right.", "quantities": [{"quantity": "the O 1s shift of any O that is bonded to H, or else of the defect's own O, or else of the one whose bonds it changes most, or if our count of bonds finds none, of the one within 5.5 Å that has the largest initial-state shift, against its own site in the perfect crystal (or, if it's on none, the mean of the sites), in eV", "methods_and_checks": ["Each is a ΔSCF shift in VASP, with a whole core hole, on r²SCAN's structure in a cell of 190 sites, and is positive for a higher binding energy. A small v is a vacancy. This method missed its lab check: r²SCAN's shifts of hosts' atoms were a mean 56% off those measured for the same bonds at surfaces, at interfaces and in films, mostly too large at charged defects and too small at neutral ones, and its shifts of guests were 89% off. That of Si–H in silicon had the wrong sign, and no metal's line was checked."], "members": [{"member": "C_Al–La_Al(+1)", "note": "The O is on or near a site of its own, 1.3 Å from the nearest part of the defect, and has 1 C at 1.29 Å, 1 Al at 2.02 Å and 1 La at 2.58 Å.", "r²SCAN": 2.83, "HSE06": 2.86, "PBEsol": 2.68}, {"member": "C_Al–La_Al(-1)", "note": "The O is on or near a site of its own, 1.4 Å from the nearest part of the defect, and has 1 C at 1.38 Å, 2 Al at 1.95 Å and 1 La at 2.20 Å. Another O shifts the other way, by -1.86 eV in r²SCAN.", "r²SCAN": 0.72, "HSE06": 0.82, "PBEsol": 0.71}, {"member": "Ca_Al–La_Al(-1)", "note": "The O is on or near a site of its own, 2.1 Å from the nearest part of the defect, and has 2 Al at 1.78 to 1.89 Å, 1 La at 2.12 Å and 1 Ca at 2.24 Å.", "r²SCAN": -1.63, "HSE06": -1.6, "PBEsol": -1.55}, {"member": "Ga_Al–La_Al(-2)", "note": "The O is on or near a site of its own, 2.1 Å from the nearest part of the defect, and has 2 Al at 1.77 to 1.86 Å and 1 La at 2.10 Å.", "r²SCAN": -2.51, "HSE06": -2.5, "PBEsol": -2.39}, {"member": "Ga_Al–La_Al(0)", "note": "The O is on or near a site of its own, 1.9 Å from the nearest part of the defect, and has 2 Al at 1.84 to 1.94 Å, 1 Ga at 1.88 Å and 1 La at 2.46 Å. Another O's initial-state shift in r²SCAN is the other way, +0.32 eV against this one's -0.19.", "r²SCAN": -0.54, "HSE06": -0.5, "PBEsol": -0.51}, {"member": "Ge_Al–La_Al(+1)", "note": "The O is on or near a site of its own, 1.9 Å from the nearest part of the defect, and has 2 Al at 1.85 to 1.90 Å, 1 Ge at 1.93 Å and 1 La at 2.53 Å.", "r²SCAN": 0.22, "HSE06": 0.25, "PBEsol": 0.21}, {"member": "Ge_Al–La_Al(-1)", "note": "The O is on or near a site of its own, 2.1 Å from the nearest part of the defect, and has 2 Al at 1.79 to 1.90 Å, 1 La at 2.13 Å and 1 Ge at 2.20 Å.", "r²SCAN": -1.66, "HSE06": -1.63, "PBEsol": -1.57}, {"member": "Hf_Al–La_Al(+1)", "note": "The O is on or near a site of its own, 2.1 Å from the nearest part of the defect, and has 2 Al at 1.86 to 1.87 Å, 1 Hf at 2.07 Å and 1 La at 2.55 Å.", "r²SCAN": 0.0, "HSE06": 0.04, "PBEsol": 0.0}, {"member": "La_Al–La_Al(0)", "note": "The O is on or near a site of its own, 2.1 Å from the nearest part of the defect, and has 2 Al at 1.79 to 1.92 Å and 2 La at 2.14 to 2.39 Å.", "r²SCAN": -1.18, "HSE06": -1.14, "PBEsol": -1.1}], "agreement": {"margin": 0.1, "all methods": {"on_each_member's_sign": {"agree": 8, "disagree": 0, "too_close_to_tell": 1}, "on_each_pair's_order": {"agree": 35, "disagree": 0, "too_close_to_tell": 1}}, "HSE06 against r²SCAN": {"on_each_member's_sign": {"agree": 8, "disagree": 0, "too_close_to_tell": 1}, "on_each_pair's_order": {"agree": 35, "disagree": 0, "too_close_to_tell": 1}, "mean_difference": 0.0389, "mean_absolute_difference_as_percent_of_the_mean_size": 3.1, "mean_absolute_difference_in_changes_between_members_as_percent_of_their_mean_size": 1.3}, "PBEsol against r²SCAN": {"on_each_member's_sign": {"agree": 8, "disagree": 0, "too_close_to_tell": 1}, "on_each_pair's_order": {"agree": 35, "disagree": 0, "too_close_to_tell": 1}, "mean_difference": 0.0256, "mean_absolute_difference_as_percent_of_the_mean_size": 5.0, "mean_absolute_difference_in_changes_between_members_as_percent_of_their_mean_size": 4.9}}}, {"quantity": "the Al 2p shift of the defect's own Al, or else of the one whose bonds it changes most, or if our count of bonds finds none, of the one within 5.5 Å that has the largest initial-state shift, against its own site in the perfect crystal (or, if it's on none, the mean of the sites), in eV", "methods_and_checks": ["Each is a ΔSCF shift in VASP, with a whole core hole, on r²SCAN's structure in a cell of 190 sites, and is positive for a higher binding energy. A small v is a vacancy. This method missed its lab check: r²SCAN's shifts of hosts' atoms were a mean 56% off those measured for the same bonds at surfaces, at interfaces and in films, mostly too large at charged defects and too small at neutral ones, and its shifts of guests were 89% off. That of Si–H in silicon had the wrong sign, and no metal's line was checked. In our tests on a few gas molecules, the frozen core of this PAW file for Al put two Al 2p shifts a mean 0.15 eV (12%) off all-electron ΔSCF's in PySCF."], "members": [{"member": "C_Al–La_Al(+1)", "note": "The Al is on or near a site of its own, 3.1 Å from the nearest part of the defect, and has 6 O at 1.79 to 2.25 Å. Another Al's initial-state shift in r²SCAN is the other way, -0.46 eV against this one's +0.62.", "r²SCAN": 0.64, "HSE06": 0.64, "PBEsol": 0.62}, {"member": "Ca_Al–La_Al(-1)", "note": "The Al is on or near a site of its own, 3.0 Å from the nearest part of the defect, and has 6 O at 1.78 to 2.04 Å. It was chosen for its initial-state shift.", "r²SCAN": -0.62, "HSE06": -0.63, "PBEsol": -0.61}, {"member": "Ga_Al–La_Al(-2)", "note": "The Al is on or near a site of its own, 2.9 Å from the nearest part of the defect, and has 6 O at 1.86 to 1.96 Å. It was chosen for its initial-state shift.", "r²SCAN": -1.11, "HSE06": -1.11, "PBEsol": -1.08}, {"member": "Ge_Al–La_Al(-1)", "note": "The Al is on or near a site of its own, 3.2 Å from the nearest part of the defect, and has 6 O at 1.90 to 1.94 Å. It was chosen for its initial-state shift.", "r²SCAN": -0.55, "HSE06": -0.55, "PBEsol": -0.54}, {"member": "La_Al–La_Al(0)", "note": "The Al is on or near a site of its own, 4.7 Å from the nearest part of the defect, and has 6 O at 1.83 to 2.12 Å. It was chosen for its initial-state shift. Another Al's initial-state shift in r²SCAN is the other way, -0.26 eV against this one's +0.28.", "r²SCAN": 0.27, "HSE06": 0.28, "PBEsol": 0.26}], "agreement": {"margin": 0.1, "all methods": {"on_each_member's_sign": {"agree": 5, "disagree": 0}, "on_each_pair's_order": {"agree": 9, "disagree": 0, "too_close_to_tell": 1}}, "HSE06 against r²SCAN": {"on_each_member's_sign": {"agree": 5, "disagree": 0}, "on_each_pair's_order": {"agree": 9, "disagree": 0, "too_close_to_tell": 1}, "mean_difference": 0.0, "mean_absolute_difference_as_percent_of_the_mean_size": 0.6, "mean_absolute_difference_in_changes_between_members_as_percent_of_their_mean_size": 0.9}, "PBEsol against r²SCAN": {"on_each_member's_sign": {"agree": 5, "disagree": 0}, "on_each_pair's_order": {"agree": 9, "disagree": 0, "too_close_to_tell": 1}, "mean_difference": 0.004, "mean_absolute_difference_as_percent_of_the_mean_size": 2.5, "mean_absolute_difference_in_changes_between_members_as_percent_of_their_mean_size": 2.7}}}]}